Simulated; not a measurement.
{"series": "Pairs of a vacancy of Al with a defect on a site of Al in wurtzite AlN, at the charge -1", "what_changes": "the partner", "about": "These values are gathered from the members' own records, and the series may have further members that aren't given here. A pair of members is compared in the methods that have both. The methods disagree on it if two put it in opposite orders, each by more than any stated margin, and it's otherwise too close to tell if one is within that margin. Signs are counted likewise. A percentage is null where the mean size is within the margin. Agreement between methods doesn't show that they're right.", "quantities": [{"quantity": "the relaxation volume with the Fermi level tied to the valence band's edge, in Å³", "methods_and_checks": ["Plane-wave PAW DFT, from supercells' stresses, with each method on its own lattice. Against measurements, and as a share of their mean size, HSE06 missed the volumes of 12 dopants in Si, Ge, GaAs and diamond by 20% on average, the pressure shifts of 16 levels in Si, Ge, GaAs and InP by 19%, and the traceless dipoles of 6 defects in Si and diamond by 26%, with every clear sign right. Most of those levels' shifts are largely the band's own. No other host was checked, and so no oxide or nitride."], "members": [{"member": "B on a site of Al", "HSE06": -6.3, "DD-r²SCAN": -6.1, "r²SCAN": -6.5}, {"member": "Be on a site of Al", "HSE06": 0.0, "DD-r²SCAN": 0.2, "r²SCAN": -0.4}, {"member": "Ge on a site of Al", "HSE06": 4.1, "DD-r²SCAN": 3.9, "r²SCAN": 3.8}, {"member": "Hf on a site of Al", "HSE06": 9.7, "DD-r²SCAN": 9.6, "r²SCAN": 9.3}, {"member": "Mg on a site of Al", "HSE06": 9.1, "DD-r²SCAN": 9.2, "r²SCAN": 8.6}, {"member": "Sc on a site of Al", "HSE06": 10.1, "DD-r²SCAN": 10.3, "r²SCAN": 9.5}, {"member": "Si on a site of Al", "HSE06": 1.0, "DD-r²SCAN": 1.0, "r²SCAN": 0.6}, {"member": "Y on a site of Al", "HSE06": 14.6, "DD-r²SCAN": 15.0, "r²SCAN": 14.4}, {"member": "Zn on a site of Al", "HSE06": 8.1, "DD-r²SCAN": 8.2, "r²SCAN": 7.3}, {"member": "Zr on a site of Al", "HSE06": 10.2, "DD-r²SCAN": 10.3, "r²SCAN": 10.1}], "agreement": {"margin": 0.7, "all methods": {"on_each_member's_sign": {"agree": 8, "disagree": 0, "too_close_to_tell": 2}, "on_each_pair's_order": {"agree": 41, "disagree": 0, "too_close_to_tell": 4}}, "DD-r²SCAN against HSE06": {"on_each_member's_sign": {"agree": 9, "disagree": 0, "too_close_to_tell": 1}, "on_each_pair's_order": {"agree": 41, "disagree": 0, "too_close_to_tell": 4}, "mean_difference": 0.1, "mean_absolute_difference_as_percent_of_the_mean_size": 2.2, "mean_absolute_difference_in_changes_between_members_as_percent_of_their_mean_size": 2.7}, "r²SCAN against HSE06": {"on_each_member's_sign": {"agree": 8, "disagree": 0, "too_close_to_tell": 2}, "on_each_pair's_order": {"agree": 41, "disagree": 0, "too_close_to_tell": 4}, "mean_difference": -0.39, "mean_absolute_difference_as_percent_of_the_mean_size": 5.3, "mean_absolute_difference_in_changes_between_members_as_percent_of_their_mean_size": 3.4}}}]}